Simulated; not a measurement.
{"material": "I4₁/a BaMoO₄(001) on F-43m AlP(100)", "family": "junctions of semiconductors and insulators", "design": {"substrate": "AlP", "film": "BaMoO4", "fit": 1}, "method": "One abrupt interface between two stoichiometric slabs in vacuum, at 0 K, with the film strained to the substrate. Indices are on the axes of each space group's standard setting. Each crystal was relaxed beforehand in r²SCAN+rVV10 in VASP. The learned potential PET-MAD ranked its faces and endings, and with D3 chose the arrangement, and but for magnetic metals and some other magnets set the film's thinning and inner displacements and each slab's far face, which DFT holds as they are. r²SCAN+rVV10 in our DFT code (PAW, 480 eV, dipole correction) relaxed up to 6 Å on each side of the interface, and the same atoms of each slab alone, for up to three pairs of endings. The values are those of the pair with the highest work of separation less the cost of its two cuts, which is the potential's less what the bare slabs gain in DFT. Band edges are those of the unstrained bulk crystals in HSE06, plus any spin–orbit shift from r²SCAN in VASP, lined up by the atoms' potentials in each slab's middle, and followed to the interface along any field there.", "check_against_measurements": {"summary": "The valence offsets were compared with published measurements on 103 pairs, whatever face was measured, and the conduction offsets on 40, many of them derived from measured gaps. They were 0.91 and 0.93 eV off (root mean square). Half of the valence offsets were within 0.38 eV, but 19 missed by over 1 eV, and the worst by 3.9 eV. Sorted afterwards, those with a face that is said to be made neutral by a partly filled plane, or with a warning of a field, did no better than predicting no change, and those with a gap of over 6 eV were about 1.2 eV off. The work and the dipole are unchecked. About a fifth of the library was added after this comparison: most of its magnets, ordered alloys and semimetals, every crystal of over 24 atoms, and those with Pr, Nd or a noble gas.", "properties": {"valence offset": {"bar": "missed, with a mean error in a change of 0.92 eV, against a bar of 0.35 and 1.76 for predicting no change", "least_change_taken_as_resolved": "0.95 eV"}, "conduction offset": {"bar": "missed, with a mean error in a change of 0.70 eV, against a bar of 0.35 and 1.42 for predicting no change", "least_change_taken_as_resolved": "0.95 eV"}}}, "known_limit": "Our DFT code often warns that a k-mesh, which is shifted off Γ, lacks the crystal's symmetry. For 107 bulk crystals with that warning, the HSE06 gaps were within 0.1 eV of VASP's. Its effect on the slabs is untested.", "warnings": ["Nothing tests how far the two crystals would react in time, or whether this interface could be grown. Other faces, endings or oxygen contents can give very different values."], "caution": "Some of these results are doubtful; see the notes after them.", "substrate": {"formula": "AlP", "space_group": "F-43m", "lattice_lengths_A": [5.464, 5.464, 5.464], "face": "(100)", "cells_in_the_ending": 2, "outer_planes_before_relaxing": "Al, P₂ at 1.4 Å, Al₂ at 2.7 Å", "on_the_relaxed_bare_face": "each element's outermost atom lies at a depth of 0.0 Å for Al and 0.0 Å for P", "hse06_gap_eV": 2.27, "r2scan_rvv10_gap_without_spin_orbit_coupling_eV": 1.86, "spin_orbit_coupling_included": false, "bare_ionisation_energy_eV": 6.11, "bare_electron_affinity_eV": 3.84}, "film": {"formula": "BaMoO4", "space_group": "I4_1/a", "lattice_lengths_A": [5.588, 5.588, 12.626], "face": "(001)", "cells_in_the_ending": 1, "outer_planes_before_relaxing": "O₂, BaMo at 1.0 Å, O₂ at 2.0 Å", "on_the_relaxed_bare_face": "each element's outermost atom lies at a depth of 0.0 Å for O, 0.9 Å for Ba and 1.0 Å for Mo", "note": "The lattice lengths are the unstrained crystal's, and the bare levels the strained film's.", "hse06_gap_eV": 5.52, "r2scan_rvv10_gap_without_spin_orbit_coupling_eV": 4.45, "spin_orbit_coupling_included": true, "bare_ionisation_energy_eV": 8.03, "bare_electron_affinity_eV": 2.51}, "fit": "1 cell of BaMoO₄(001) on 2 of AlP(100), with [010] along [001], in 29.9 Å² and 64 atoms; the film is strained by −2.2% and −2.2% in the plane and +1.9% along its normal", "values": {"valence_offset_eV": -4.21, "conduction_offset_eV": -0.95, "work_of_separation_J_per_m2": 1.4, "shortest_distance_across_A": 1.85, "interface_dipole_eV": -2.28, "alignment": "staggered (type II), with the lower conduction edge in BaMoO₄ and the higher valence edge in AlP"}, "standard_errors": {}, "definitions": {"valence_offset_eV": "The film's valence edge less the substrate's.", "conduction_offset_eV": "The film's conduction edge less the substrate's.", "work_of_separation_J_per_m2": "The energy to part the interface into two relaxed slabs, with the film still strained.", "shortest_distance_across_A": "The shortest distance between an atom of the substrate and one of the film.", "interface_dipole_eV": "How far joining raises the film's levels against the substrate's, from where a common vacuum level puts them."}, "search": ["the learned potential PET-MAD, with D3's dispersion, relaxed 32 placings of 2 pairs of endings, and has a work of separation of 1.45 J/m² for this one", "AlP(100) is made neutral by a partly filled outer plane, and ends, before relaxing and in 2 cells of its face, in Al, P₂ at 1.4 Å, Al₂ at 2.7 Å", "BaMoO₄ ends, before relaxing and in one cell of its face, in O₂, BaMo at 1.0 Å, O₂ at 2.0 Å"], "other_endings": ["in the same DFT with AlP ending in P, Al₂ at 1.4 Å, P₂ at 2.7 Å, which ranks 0.35 J/m² behind: valence offset −3.62 eV, conduction offset −0.36 eV, dipole −2.96 eV and work of separation 1.35 J/m², with a bare ionisation energy of 7.37 eV for AlP and O–Al nearest across (its joined cell's furthest atom, of O, moved 2.24 Å; less sure, for states deep in a bare slab's gap and a rearranged joined cell)"], "bonding": "shortest distance across 1.85 Å (O–Al, the film's atom first); contacts within 1.17 times their covalent radii and 0.7 Å of both atoms' shortest: O–Al 6.7 per nm² at 1.85 Å, Ba–P 6.7 per nm² at 3.46–3.47 Å", "structure": {"cell_A": [[3.863, 3.863, 0.0], [-3.863, 3.863, 0.0], [0.0, 0.0, 50.4]], "symbols": "Al P P Al Al P P Al Al P P Al Al P P Al Al P P Al Al P P Al Al P P Al O O Ba Mo O O O O Ba Mo O O O O Ba Mo O O O O Ba Mo O O O O Ba Mo O O O O Ba Mo O O", "substrate_atoms": 28, "positions_from_the_learned_potential_A": [[-1.93, 5.8, 6.99], [-1.93, 3.62, 6.96], [1.93, 4.12, 6.96], [-3.86, 3.86, 8.37], [-0.0, 3.86, 8.37], [-0.02, 5.79, 9.76], [0.02, 1.93, 9.76], [-1.93, 5.8, 11.13], [1.93, 5.79, 11.11], [-1.93, 3.86, 12.49], [1.93, 3.86, 12.49], [-3.86, 3.86, 13.85], [0.0, 3.86, 13.85], [0.0, 5.8, 15.22], [0.0, 1.93, 15.22], [1.93, 1.93, 16.58], [-1.93, 1.93, 16.58], [-1.93, 3.86, 17.95], [1.93, 3.86, 17.95], [-0.0, 7.73, 19.34], [-0.0, 3.86, 19.32], [-0.02, 5.78, 20.67], [0.01, 1.94, 20.67], [1.93, 1.93, 22.1], [-1.93, 1.93, 22.04], [-2.13, 3.82, 23.42], [2.13, 3.91, 23.42], [0.0, 3.86, 24.2], [1.38, 3.47, 43.44], [-1.39, 4.22, 43.44], [-0.0, 7.71, 42.5], [-0.0, 3.85, 42.44], [0.41, 5.3, 41.48], [-0.41, 2.4, 41.48], [-2.35, 4.38, 40.28], [2.35, 3.31, 40.28], [1.93, 5.78, 39.27], [-1.93, 5.78, 39.28], [0.53, 2.31, 38.27], [-0.53, 5.38, 38.27], [-2.46, 3.45, 37.07], [2.46, 4.24, 37.07], [-0.0, 3.84, 36.06], [0.0, 7.71, 36.06], [0.4, 1.38, 35.05], [-0.4, 6.31, 35.05], [1.53, 4.37, 33.85], [-1.53, 3.31, 33.85], [-1.93, 5.78, 32.84], [1.93, 5.78, 32.85], [0.53, 6.18, 31.84], [-0.53, 1.52, 31.84], [1.4, 3.45, 30.64], [-1.4, 4.24, 30.64], [0.0, 7.71, 29.66], [0.0, 3.85, 29.64], [0.44, 5.24, 28.64], [-0.44, 2.46, 28.63], [-2.47, 4.47, 27.21], [2.45, 3.22, 27.22], [1.93, 5.78, 26.44], [-1.94, 5.78, 26.18], [0.37, 2.54, 25.45], [-0.37, 5.17, 25.46]], "relaxed_positions_A": [[-1.93, 5.8, 6.99], [-1.93, 3.62, 6.96], [1.93, 4.12, 6.96], [-3.86, 3.86, 8.37], [-0.0, 3.86, 8.37], [-0.02, 5.79, 9.76], [0.02, 1.93, 9.76], [-1.93, 5.8, 11.13], [1.93, 5.79, 11.11], [-1.93, 3.86, 12.49], [1.93, 3.86, 12.49], [-3.86, 3.86, 13.85], [0.0, 3.86, 13.85], [0.0, 5.8, 15.22], [0.0, 1.93, 15.22], [1.93, 1.93, 16.58], [-1.93, 1.93, 16.58], [-1.93, 3.86, 17.95], [1.93, 3.86, 17.95], [-0.0, 7.73, 19.34], [0.0, 3.86, 19.31], [-0.01, 5.77, 20.7], [0.01, 1.95, 20.7], [1.93, 1.93, 22.1], [-1.93, 1.93, 22.06], [-2.16, 3.83, 23.47], [2.16, 3.89, 23.46], [0.0, 3.86, 24.17], [1.38, 3.47, 43.4], [-1.39, 4.23, 43.4], [-0.01, 7.72, 42.46], [-0.0, 3.85, 42.4], [0.41, 5.3, 41.44], [-0.41, 2.4, 41.44], [-2.35, 4.39, 40.24], [2.35, 3.32, 40.24], [1.93, 5.78, 39.24], [-1.93, 5.78, 39.24], [0.53, 2.32, 38.23], [-0.53, 5.39, 38.23], [-2.47, 3.46, 37.03], [2.46, 4.25, 37.03], [-0.0, 3.85, 36.02], [-0.0, 7.71, 36.02], [0.4, 1.39, 35.01], [-0.4, 6.31, 35.01], [1.53, 4.38, 33.81], [-1.54, 3.32, 33.81], [-1.93, 5.78, 32.8], [1.93, 5.78, 32.81], [0.53, 6.18, 31.8], [-0.53, 1.52, 31.8], [1.4, 3.46, 30.6], [-1.4, 4.25, 30.6], [-0.0, 7.71, 29.54], [-0.0, 3.85, 29.6], [0.45, 5.24, 28.6], [-0.45, 2.47, 28.6], [-2.45, 4.48, 27.15], [2.44, 3.22, 27.16], [1.93, 5.78, 26.36], [-1.93, 5.78, 26.1], [0.35, 2.53, 25.42], [-0.35, 5.18, 25.43]], "largest_force_eV_per_A": 0.064}, "notes_on_the_results": {"warnings": ["AlP's bare levels, and so the dipole, are those of its partly filled plane, and may be far from a real surface's. So may the line-up, where the crystals hardly bond.", "Alone, the slab of AlP has rearranged, moving an atom of Al by 1.3 Å. Its bare levels are that slab's, and the work is measured against it."]}, "run_times": ["structure search with the learned potential PET-MAD and D3 (64 atoms): 224 s on 16 vCPUs (AMD EPYC).", "r²SCAN+rVV10 potentials and edges of a bulk crystal in our DFT code, 2 runs (2 to 12 atoms): 6 to 12 s each on 16 vCPUs (AMD EPYC).", "HSE06 band edges of a bulk crystal in our DFT code, 2 runs (2 to 12 atoms): 4 to 9 s each on 16 vCPUs (AMD EPYC).", "r²SCAN+rVV10 relaxation of a slab in our DFT code, 5 runs (28 to 64 atoms): 30 to 160 s each on 16 vCPUs (AMD EPYC, Intel Xeon).", "r²SCAN+rVV10 single point of a slab in our DFT code, 5 runs (28 to 64 atoms): 7 to 58 s each on 16 vCPUs (AMD EPYC, Intel Xeon)."]}